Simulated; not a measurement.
{"film": "amorphous In–Ga oxide (In:Ga = 1:1)", "defect": "one added F", "series": "Added F atoms in amorphous In–Ga oxide (In:Ga = 1:1), from site to site", "method": "Plane-wave PAW DFT in our DFT code, at the one k-point (¼, ¼, ¼) and at the film's own fixed lattice. r²SCAN found the structures, with the middle of a smooth cutoff at 330 eV in the searches and then at 540 eV. HSE06, DD-PBE0 and HISS are single points at those structures, at 510 eV. DD-PBE0 has 1/ε∞ = 0.275 of exact exchange, by the film's calculated ε∞, and HISS is a double range-separated hybrid. An even number of electrons was relaxed without spin, and then tested for a lower magnetic state in r²SCAN, but not in the hybrids. \"HSE06, relaxed\" is no single point, but has each structure converged again in HSE06. At each charge DFT relaxed starting structures about the site. Where a first round of those gave a form of the wanted sort, with an even number of electrons, a learned potential proposed more. The lowest form of that sort was taken, which needn't be the lowest in the cell. Where hops were searched, it then settled, step by step, into any lower minimum that it reaches with its charge kept, either over less than 0.2 eV or, if that minimum is no hop away, by a way no higher than its lowest hop. The film wasn't annealed about it. Only the ion F⁻ was searched, between the film's atoms or in the place of an O that it pushes out. The first starts lay within about 3.5 Å of the chosen O, and were followed wherever they relaxed to. A hop moves the defect by over 1.5 Å, or changes which anions are bonded to each other. It keeps its charge all the way, and in r²SCAN has a barrier back of at least 0.15 eV. Ways on which the charge leaves for a band weren't aimed at, and don't count. A move of under 2.5 Å counts only if the ion both loses a metal and gains one. Changing places with an O was hardly searched. A hop may only cross the void that it's in, and leaving that can take several times as much, so the lowest doesn't show how mobile it is. A hop's barrier is r²SCAN's highest saddle over the start, with no zero-point energy or correction for images. Where it has several, those within 0.1 eV of that one were tested too, and some lower ones, as where its prefactor is large. Its rate adds the waiting time over any of them that lengthens the wait by a quarter or more in some method. An untested one may still be the slowest. A rate is along that one way, and counts no time in any minimum but the start. A hop's end may fall further. A single hop may be undone, so these aren't the activation energies of diffusion. Climbing-image nudged elastic bands (NEBs) ran towards the likeliest neighbouring minima. A saddle was sought at each hump, and any that converged was relaxed down both sides, until saddles, or NEBs with no hump, joined the two ends, or a few rounds had run. The lowest hops found are given, with each sort of end in turn. Rates are from harmonic transition-state theory with quantum modes and no thermal expansion, times Skodje and Truhlar's tunnelling factor for a parabolic barrier. A prefactor is one saddle's rate divided by exp(−barrier/kT), so it includes the zero-point energy, which the barrier leaves out. Every method's rate has r²SCAN's prefactor, in which any other mode within 15 cm⁻¹ of zero counts as 15. The modes are the whole cell's, at the lower cutoff. Structures and charges are r²SCAN's. A way that was still unjoined after a few rounds of NEBs was dropped, unless those put it under every joined hop, in which case more were run. In, Ga and Zn count as bonded to O, F or N within 2.65, 2.35 and 2.5 Å, and to Cl within 0.35 more. Two anions are bonded within 2.1 Å, or 2.3 with Cl. A metal's count of O leaves out an added O₂. Its bond to O is broken or made if it passes that length by 0.15 Å on both sides.", "film's_making": "The film is modelled by 8 cubic, periodic and stoichiometric cells of 180 atoms, with no surface and no hydrogen of their own. A learned potential cooled each from a melt, at 10 K/ps from 1,900 to 700 K, at no pressure. r²SCAN relaxed the cells to zero pressure, though a cube keeps a shear stress of about 1 GPa, and aged them: it put a vacancy (neutral, and +2) or a proton at each O, or a hydride beside each metal atom, relaxed, undid that and relaxed again, and kept any form that was over 0.04 eV lower with no O–O or metal–metal bond. A wider search can still find lower ones. A sputtered or ALD film isn't made so, and its structure may differ.", "known_errors": "At 14 sites of seven such defects in two compositions, r²SCAN's search was repeated with about twice the starts and paths. Two, of F and Cl in an O's place, found lower starts and hadn't ended. Of the others' 14 lowest barriers, eight stayed within 0.05 eV, and six fell, by 3 to 23%, so a lower hop is often missed. Converged again in cells four times as large, in r²SCAN at the lower cutoff, 13 barriers moved by 0.06 eV (root mean square; 4% of their mean), and one of them by about 20%. Another, which moves 26 atoms, didn't converge there. At the same structures, 94 r²SCAN barriers, none of them O₂'s, differed in VASP by 0.05 eV (root mean square; 4% of their mean), and the oxide ion's by 9%. Against the RPA at the same structures, 131 barriers of F, Cl, N₂ and the oxide ion differed by 8% in r²SCAN, 4% in HSE06, 5% in DD-PBE0 and 14% in HISS (root mean squares, over their mean of 1.3 eV). These defects' prefactors weren't tested, and nor was the harmonic approximation.", "lab_check": "We know of no measured barrier or rate that is surely this defect's, so these values are unchecked.", "cell": {"atoms": "In36 Ga36 O108", "side_Å": 13.21, "film's_density_g/cm³": 6.02}, "site": "cell 5, site 125, an O that was chosen at random, apart from its cell's others", "charges": [{"charge": "−1", "start": {"it_is": "a fluoride ion", "its_anions": [{"atom": "F", "its_metals_(and_how_many_O_each_has)": "Ga at 1.97 Å (4 O), In at 2.24 Å (5 O)", "Bader_charge_e": -0.8}]}, "search": "21 relaxations at neighbouring places, 25 NEBs and 27 saddles, some of which may be the same", "hops": [{"hop": "F moves to another place", "its_move_Å": 2.1, "its_metals": {"kept": "none", "lost": "InGa", "gained": "InGa"}, "saddles_on_the_way": 1, "film's_change": {"furthest_move": "F by 2.10 Å", "move_over_0.5_Å": "1 F, 2 O and 1 Ga", "bonds_broken": "2 In–O and 1 Ga–O", "bonds_made": "2 In–O and 2 Ga–O"}, "saddle": {"its_unstable_mode_moves_most": "F", "its_anions": [{"atom": "F", "its_metals_(and_how_many_O_each_has)": "In at 2.22 Å (5 O), In at 2.28 Å (5 O), Ga at 2.30 Å (4 O)", "Bader_charge_e": -0.81}], "atoms_within_3.5_Å_of_the_moving_F_xyz": "F 0.00 0.00 0.00; In -0.49 1.63 -1.43; In -0.30 -1.81 1.36; Ga 1.51 1.04 1.38; O 0.78 2.36 0.24; O -1.39 -0.14 2.07; O 1.63 -0.85 1.77; O -0.26 -0.10 -2.53; O 2.32 -1.21 -1.05; O -0.21 -2.90 -0.41; O -1.97 2.22 -0.04; In 0.64 -2.03 -2.18; Ga -2.69 1.01 1.30; Ga 2.84 -1.71 0.61", "imaginary_wavenumber_cm⁻¹": 84}, "end": {"it_is": "a fluoride ion", "its_anions": [{"atom": "F", "its_metals_(and_how_many_O_each_has)": "Ga at 1.93 Å (4 O), In at 2.20 Å (5 O)", "Bader_charge_e": -0.79}]}, "end_over_the_start_eV": {"r²SCAN": 0.55, "HSE06": 0.68, "DD-PBE0": 0.71, "HISS": 0.9}, "barrier_eV": {"r²SCAN": 0.76, "HSE06": 0.88, "DD-PBE0": 0.91, "HISS": 1.08, "HSE06, relaxed": 0.85}, "barrier's_range_across_methods": {"eV": 0.33, "percent_of_their_mean": 37}, "zero-point_change_eV": -0.07, "rates": {"100 °C": {"prefactor_THz": 500.0, "log10_of_the_rate_per_second": {"r²SCAN": 4.5, "HSE06": 2.8, "DD-PBE0": 2.4, "HISS": 0.1, "HSE06, relaxed": 3.2}, "range_in_decades": 4.4}, "250 °C": {"prefactor_THz": 390.0, "log10_of_the_rate_per_second": {"r²SCAN": 7.3, "HSE06": 6.1, "DD-PBE0": 5.8, "HISS": 4.1, "HSE06, relaxed": 6.4}, "range_in_decades": 3.2}, "400 °C": {"prefactor_THz": 350.0, "log10_of_the_rate_per_second": {"r²SCAN": 8.9, "HSE06": 8.0, "DD-PBE0": 7.7, "HISS": 6.4, "HSE06, relaxed": 8.2}, "range_in_decades": 2.5}}, "notes": ["At the end, relaxing in HSE06 led to another structure, with a move of 1.1 Å, so that has no value."]}, {"hop": "F moves to another place", "its_move_Å": 2.45, "its_metals": {"kept": "none", "lost": "InGa", "gained": "Ga2"}, "saddles_on_the_way": 1, "film's_change": {"furthest_move": "F by 2.45 Å", "move_over_0.5_Å": "1 F, 4 O and 2 In", "bonds_broken": "5 In–O and 2 Ga–O", "bonds_made": "4 In–O and 3 Ga–O"}, "saddle": {"its_unstable_mode_moves_most": "F", "its_anions": [{"atom": "F", "its_metals_(and_how_many_O_each_has)": "Ga at 1.98 Å (4 O)", "Bader_charge_e": -0.82}], "atoms_within_3.5_Å_of_the_moving_F_xyz": "F 0.00 0.00 0.00; Ga 0.46 0.06 -1.92; Ga -2.22 -0.73 0.51; O -2.02 1.13 0.91; O 2.12 0.64 -1.26; O -1.37 0.51 -2.09; O -1.23 -2.18 0.92; O 0.88 -1.72 -2.04; In 1.55 2.37 -0.32; Ga -0.52 1.60 2.39; Ga -1.92 2.15 -0.67; O 0.74 0.35 2.93; O 1.93 -2.30 0.71; O -0.35 2.68 -1.50; O 0.19 2.88 1.18; In 2.83 -1.42 -1.06; In 1.83 -1.36 2.53", "imaginary_wavenumber_cm⁻¹": 100}, "end": {"it_is": "a fluoride ion", "its_anions": [{"atom": "F", "its_metals_(and_how_many_O_each_has)": "Ga at 1.94 Å (4 O), Ga at 1.98 Å (4 O)", "Bader_charge_e": -0.82}]}, "end_over_the_start_eV": {"r²SCAN": 1.15, "HSE06": 1.13, "DD-PBE0": 1.14, "HISS": 1.19, "HSE06, relaxed": 1.11}, "barrier_eV": {"r²SCAN": 1.31, "HSE06": 1.33, "DD-PBE0": 1.35, "HISS": 1.47, "HSE06, relaxed": 1.32}, "barrier's_range_across_methods": {"eV": 0.16, "percent_of_their_mean": 12}, "zero-point_change_eV": -0.03, "rates": {"100 °C": {"prefactor_THz": 29.0, "log10_of_the_rate_per_second": {"r²SCAN": -4.2, "HSE06": -4.5, "DD-PBE0": -4.8, "HISS": -6.3, "HSE06, relaxed": -4.3}, "range_in_decades": 2.2}, "250 °C": {"prefactor_THz": 26.0, "log10_of_the_rate_per_second": {"r²SCAN": 0.8, "HSE06": 0.6, "DD-PBE0": 0.4, "HISS": -0.7, "HSE06, relaxed": 0.7}, "range_in_decades": 1.5}, "400 °C": {"prefactor_THz": 25.0, "log10_of_the_rate_per_second": {"r²SCAN": 3.6, "HSE06": 3.4, "DD-PBE0": 3.3, "HISS": 2.4, "HSE06, relaxed": 3.5}, "range_in_decades": 1.2}}}], "barriers_of_the_other_hops_that_were_found,_in_r²SCAN_at_the_lower_cutoff_eV": [1.91, 1.93, 1.99]}], "note_on_the_runs": "A run of rough relaxations has up to four, with the time of all and the steps of the longest.", "run_times": ["rough r²SCAN relaxations of a search, in our DFT code, 6 runs (181 atoms): 180 to 1,327 s each on 4 vCPUs (AMD EPYC, Intel Xeon).", "rough r²SCAN bands, with their saddles and descents, in our DFT code, 25 runs (181 atoms): 501 to 6,319 s each on 4 vCPUs (AMD EPYC, Intel Xeon).", "r²SCAN saddle search and single point, in our DFT code, 2 runs (181 atoms): 363 to 1,001 s each on 8 vCPUs (AMD EPYC, Intel Xeon).", "single points in HSE06, DD-PBE0, HISS, with the search for lower states, in our DFT code, 4 runs (181 atoms): 40 to 52 s each on one H100.", "HSE06 saddle search and single point, in our DFT code, 2 runs (181 atoms): 35 s each on one H100.", "r²SCAN relaxation and single point, in our DFT code, 2 runs (181 atoms): 282 to 512 s each on 8 vCPUs (AMD EPYC, Intel Xeon).", "HSE06 relaxation and single point, in our DFT code, 2 runs (181 atoms): 28 to 31 s each on one H100.", "the whole cell's rough r²SCAN force constants, by finite differences, in our DFT code (181 atoms): 260 s on one H100.", "the whole cell's rough r²SCAN force constants, by finite differences, in our DFT code, 2 runs (181 atoms): 16,619 to 18,822 s each on 4 vCPUs (AMD EPYC)."]}